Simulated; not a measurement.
{"series": "Wet etching by HF with H₃O⁺, with 3 further water molecules: M(OH) with three M′H₃ groups, one of which leaves", "what_changes": "the elements M and M′", "about": "These values are gathered from the members' own records, and the series may have further members that aren't given here. A pair of members is compared in the methods that have both. The methods disagree on it if two put it in opposite orders, each by more than any stated margin, and it's otherwise too close to tell if one is within that margin. Signs are counted likewise. A percentage is null where the mean size is within the margin. Agreement between methods doesn't show that they're right.", "quantities": [{"quantity": "the free-energy barrier at 25 °C, in kJ/mol, as the largest rise from the separate reactants, their complex or an intermediate", "methods_and_checks": ["Each cluster is a free molecule, whose name gives the bond that breaks after a dash, or as atoms 1 and 2 of its SMILES, and one step's rate isn't a film's etch rate. The functionals' values are def2-TZVPD single points by PySCF 2.15.1, in SMD water unless another continuum is named, on B3LYP-D4's structures, which a learned potential proposed, and with B3LYP-D4's vibrations. Any CCSD(T) is Psi4 1.11's DLPNO, with MP2's correction to the basis limit and ωB97M-V's solvation. The separate reactants are the cluster alone, and the etchant with its waters, each at 1 mol/L but for water, which is pure. Every method's barrier is along the path whose top is the lowest found by ωB97M-V, though it may start from a minimum beside that path, and every method's highest free energy is on that same path, which needn't be the lowest by the other methods. These calculations missed their check against measurements. ωB97M-V's barriers are 13 kJ/mol (17%) off on average for molecules in water, and order 49 of 53 clearly different pairs rightly, but its differences are about as far off as the measured ones are large. Against films' etch rates it's 27 kJ/mol (30%) off for Si, Ge and their compounds, and 44 (54%) too low for metals' oxides. It orders only 24 of 35 clear pairs of films rightly, and wrongly makes nitride faster than silica in dilute HF, and Ge slower than Si in H₂O₂.", "The etchant's parts start together, and the cost of bringing them together from a dilute bath is left out."], "members": [{"member": "Si(SiH₃)₂(OH)–SiH₃", "note": "Associative. Its zero leaves out the coming together of HF and H₃O⁺ from a dilute bath, whose free energy is +21 kJ/mol by ωB97M-V at 1 mol/L, from three waters round each. Its record lists a doubt.", "ωB97M-V": 119.1, "PBE0-D3(BJ)": 126.0, "r²SCAN-D4": 125.9, "LC-ωPBE-D3(BJ)": 141.4, "ωB97M-V in C-PCM": 142.6}, {"member": "Si(GeH₃)₂(OH)–GeH₃", "note": "Associative. Its zero leaves out the coming together of HF and H₃O⁺ from a dilute bath, whose free energy is +21 kJ/mol by ωB97M-V at 1 mol/L, from three waters round each.", "ωB97M-V": 102.5, "PBE0-D3(BJ)": 109.9, "r²SCAN-D4": 109.0, "LC-ωPBE-D3(BJ)": 127.2, "ωB97M-V in C-PCM": 127.7}, {"member": "Ge(SiH₃)₂(OH)–SiH₃", "note": "Direct. Its zero leaves out the coming together of HF and H₃O⁺ from a dilute bath, whose free energy is +21 kJ/mol by ωB97M-V at 1 mol/L, from three waters round each.", "ωB97M-V": 162.9, "PBE0-D3(BJ)": 163.5, "r²SCAN-D4": 159.9, "LC-ωPBE-D3(BJ)": 177.2, "ωB97M-V in C-PCM": 171.1}, {"member": "Ge(GeH₃)₂(OH)–GeH₃", "note": "Associative. Its zero leaves out the coming together of HF and H₃O⁺ from a dilute bath, whose free energy is +21 kJ/mol by ωB97M-V at 1 mol/L, from three waters round each. Its record lists a doubt.", "ωB97M-V": 147.0, "PBE0-D3(BJ)": 150.4, "r²SCAN-D4": 150.4, "LC-ωPBE-D3(BJ)": 167.5, "ωB97M-V in C-PCM": 169.9}], "agreement": {"margin": 4.0, "all methods": {"on_each_member's_sign": {"agree": 4, "disagree": 0}, "on_each_pair's_order": {"agree": 5, "disagree": 0, "too_close_to_tell": 1}}, "PBE0-D3(BJ) against ωB97M-V": {"on_each_member's_sign": {"agree": 4, "disagree": 0}, "on_each_pair's_order": {"agree": 6, "disagree": 0}, "mean_difference": 4.58, "mean_absolute_difference_as_percent_of_the_mean_size": 3.4, "mean_absolute_difference_in_changes_between_members_as_percent_of_their_mean_size": 11.4}, "r²SCAN-D4 against ωB97M-V": {"on_each_member's_sign": {"agree": 4, "disagree": 0}, "on_each_pair's_order": {"agree": 6, "disagree": 0}, "mean_difference": 3.43, "mean_absolute_difference_as_percent_of_the_mean_size": 3.7, "mean_absolute_difference_in_changes_between_members_as_percent_of_their_mean_size": 15.5}, "LC-ωPBE-D3(BJ) against ωB97M-V": {"on_each_member's_sign": {"agree": 4, "disagree": 0}, "on_each_pair's_order": {"agree": 6, "disagree": 0}, "mean_difference": 20.4, "mean_absolute_difference_as_percent_of_the_mean_size": 15.4, "mean_absolute_difference_in_changes_between_members_as_percent_of_their_mean_size": 15.8}, "ωB97M-V in C-PCM against ωB97M-V": {"on_each_member's_sign": {"agree": 4, "disagree": 0}, "on_each_pair's_order": {"agree": 5, "disagree": 0, "too_close_to_tell": 1}, "mean_difference": 19.9, "mean_absolute_difference_as_percent_of_the_mean_size": 15.0, "mean_absolute_difference_in_changes_between_members_as_percent_of_their_mean_size": 24.7}}}, {"quantity": "the path's highest free energy above the separate reactants at 25 °C, in kJ/mol", "methods_and_checks": ["Each cluster is a free molecule, whose name gives the bond that breaks after a dash, or as atoms 1 and 2 of its SMILES, and one step's rate isn't a film's etch rate. The functionals' values are def2-TZVPD single points by PySCF 2.15.1, in SMD water unless another continuum is named, on B3LYP-D4's structures, which a learned potential proposed, and with B3LYP-D4's vibrations. Any CCSD(T) is Psi4 1.11's DLPNO, with MP2's correction to the basis limit and ωB97M-V's solvation. The separate reactants are the cluster alone, and the etchant with its waters, each at 1 mol/L but for water, which is pure. Every method's barrier is along the path whose top is the lowest found by ωB97M-V, though it may start from a minimum beside that path, and every method's highest free energy is on that same path, which needn't be the lowest by the other methods. These calculations missed their check against measurements. ωB97M-V's barriers are 13 kJ/mol (17%) off on average for molecules in water, and order 49 of 53 clearly different pairs rightly, but its differences are about as far off as the measured ones are large. Against films' etch rates it's 27 kJ/mol (30%) off for Si, Ge and their compounds, and 44 (54%) too low for metals' oxides. It orders only 24 of 35 clear pairs of films rightly, and wrongly makes nitride faster than silica in dilute HF, and Ge slower than Si in H₂O₂.", "The etchant's parts start together, and the cost of bringing them together from a dilute bath is left out."], "members": [{"member": "Si(SiH₃)₂(OH)–SiH₃", "ωB97M-V": 119.1, "PBE0-D3(BJ)": 126.0, "r²SCAN-D4": 125.9, "LC-ωPBE-D3(BJ)": 141.4, "ωB97M-V in C-PCM": 142.6}, {"member": "Si(GeH₃)₂(OH)–GeH₃", "ωB97M-V": 102.5, "PBE0-D3(BJ)": 109.9, "r²SCAN-D4": 109.0, "LC-ωPBE-D3(BJ)": 127.2, "ωB97M-V in C-PCM": 127.7}, {"member": "Ge(SiH₃)₂(OH)–SiH₃", "ωB97M-V": 162.9, "PBE0-D3(BJ)": 163.5, "r²SCAN-D4": 159.9, "LC-ωPBE-D3(BJ)": 177.2, "ωB97M-V in C-PCM": 171.1}, {"member": "Ge(GeH₃)₂(OH)–GeH₃", "ωB97M-V": 145.1, "PBE0-D3(BJ)": 150.4, "r²SCAN-D4": 150.4, "LC-ωPBE-D3(BJ)": 167.5, "ωB97M-V in C-PCM": 169.9}], "agreement": {"margin": 4.0, "all methods": {"on_each_member's_sign": {"agree": 4, "disagree": 0}, "on_each_pair's_order": {"agree": 5, "disagree": 0, "too_close_to_tell": 1}}, "PBE0-D3(BJ) against ωB97M-V": {"on_each_member's_sign": {"agree": 4, "disagree": 0}, "on_each_pair's_order": {"agree": 6, "disagree": 0}, "mean_difference": 5.05, "mean_absolute_difference_as_percent_of_the_mean_size": 3.8, "mean_absolute_difference_in_changes_between_members_as_percent_of_their_mean_size": 10.6}, "r²SCAN-D4 against ωB97M-V": {"on_each_member's_sign": {"agree": 4, "disagree": 0}, "on_each_pair's_order": {"agree": 6, "disagree": 0}, "mean_difference": 3.9, "mean_absolute_difference_as_percent_of_the_mean_size": 4.1, "mean_absolute_difference_in_changes_between_members_as_percent_of_their_mean_size": 14.8}, "LC-ωPBE-D3(BJ) against ωB97M-V": {"on_each_member's_sign": {"agree": 4, "disagree": 0}, "on_each_pair's_order": {"agree": 6, "disagree": 0}, "mean_difference": 20.9, "mean_absolute_difference_as_percent_of_the_mean_size": 15.8, "mean_absolute_difference_in_changes_between_members_as_percent_of_their_mean_size": 15.1}, "ωB97M-V in C-PCM against ωB97M-V": {"on_each_member's_sign": {"agree": 4, "disagree": 0}, "on_each_pair's_order": {"agree": 5, "disagree": 0, "too_close_to_tell": 1}, "mean_difference": 20.4, "mean_absolute_difference_as_percent_of_the_mean_size": 15.4, "mean_absolute_difference_in_changes_between_members_as_percent_of_their_mean_size": 25.2}}}]}